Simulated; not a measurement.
{"series": "Adsorption of TiCl4 on hydroxylated Al₂O₃, beyond DFT", "what_changes": "its form and face", "about": "These values are gathered from the members' own records, and the series may have further members that aren't given here. A pair of members is compared in the methods that have both. The methods disagree on it if two put it in opposite orders, each by more than any stated margin, and it's otherwise too close to tell if one is within that margin. Signs are counted likewise. A percentage is null where the mean size is within the margin. Agreement between methods doesn't show that they're right.", "quantities": [{"quantity": "adsorption energy, in eV", "methods_and_checks": ["Plane-wave PAW DFT, with one adsorbate in a periodic slab's cell. A learned potential proposed the poses, r²SCAN+rVV10 relaxed the best, and the other functionals took its lowest structure, which they relaxed again on metals and left as it was elsewhere, so another form may be lower in them. Each value is for the lowest structure found in which the adsorbate stays whole, counted from the clean slab and the free adsorbate, and is negative for binding. A member that reacted in every start, or in effect in its lowest structure, is missing. Reactions weren't searched for and no barrier was calculated, so a member with no remark on a lower product may be only metastable too. Members can also differ in their cell, as each one's coverage shows, and unlike surfaces in their slab's thickness and in how fully they're ended. The methods beyond DFT are single points on r²SCAN+rVV10's structures. The RPA takes the whole slab and PBEsol's orbitals, and rSE adds renormalised single excitations. A CCSD(T)-corrected value is RPA+rSE's on the slab, or failing that r²SCAN+rVV10's, plus CCSD(T)'s difference from it on a capped cluster."], "members": [{"member": "hydroxylated α-Al₂O₃(0001), with 15.3 bridging OH per nm²", "note": "0.7 per nm²; Ti bonded to the surface's O at 2.11 Å, hydrogen-bonded; in r²SCAN+rVV10 its class is unchecked against measurements; in RPA+rSE its class is unchecked against measurements", "RPA+rSE": -1.71, "RPA": -1.01, "r²SCAN+rVV10": -1.43, "rev-vdW-DF2": -1.22, "RPBE-D3": -1.16, "HSE06-D3": -1.68, "ωB97M-V": -1.47}, {"member": "amorphous Al₂O₃ with 7.2 OH per nm²", "note": "0.9 per nm²; Ti bonded to the surface's O at 2.12 Å, reaching below the outermost atoms; counted from a metastable form of the clean slab; in r²SCAN+rVV10 its class is unchecked against measurements; in RPA+rSE its class is unchecked against measurements", "RPA+rSE": -1.8, "RPA": -1.2, "r²SCAN+rVV10": -1.6, "rev-vdW-DF2": -1.27, "RPBE-D3": -1.27, "HSE06-D3": -1.75, "ωB97M-V": -1.71}], "agreement": {"margin": 0.05, "all methods": {"on_each_member's_sign": {"agree": 2, "disagree": 0}, "on_each_pair's_order": {"agree": 0, "disagree": 0, "too_close_to_tell": 1}}, "RPA against RPA+rSE": {"on_each_member's_sign": {"agree": 2, "disagree": 0}, "on_each_pair's_order": {"agree": 1, "disagree": 0}, "mean_difference": 0.65, "mean_absolute_difference_as_percent_of_the_mean_size": 37.0, "mean_absolute_difference_in_changes_between_members_as_percent_of_their_mean_size": 111.1}, "r²SCAN+rVV10 against RPA+rSE": {"on_each_member's_sign": {"agree": 2, "disagree": 0}, "on_each_pair's_order": {"agree": 1, "disagree": 0}, "mean_difference": 0.24, "mean_absolute_difference_as_percent_of_the_mean_size": 13.7, "mean_absolute_difference_in_changes_between_members_as_percent_of_their_mean_size": 88.9}, "rev-vdW-DF2 against RPA+rSE": {"on_each_member's_sign": {"agree": 2, "disagree": 0}, "on_each_pair's_order": {"agree": 0, "disagree": 0, "too_close_to_tell": 1}, "mean_difference": 0.51, "mean_absolute_difference_as_percent_of_the_mean_size": 29.1, "mean_absolute_difference_in_changes_between_members_as_percent_of_their_mean_size": 44.4}, "RPBE-D3 against RPA+rSE": {"on_each_member's_sign": {"agree": 2, "disagree": 0}, "on_each_pair's_order": {"agree": 1, "disagree": 0}, "mean_difference": 0.54, "mean_absolute_difference_as_percent_of_the_mean_size": 30.8, "mean_absolute_difference_in_changes_between_members_as_percent_of_their_mean_size": 22.2}, "HSE06-D3 against RPA+rSE": {"on_each_member's_sign": {"agree": 2, "disagree": 0}, "on_each_pair's_order": {"agree": 1, "disagree": 0}, "mean_difference": 0.04, "mean_absolute_difference_as_percent_of_the_mean_size": 2.3, "mean_absolute_difference_in_changes_between_members_as_percent_of_their_mean_size": 22.2}, "ωB97M-V against RPA+rSE": {"on_each_member's_sign": {"agree": 2, "disagree": 0}, "on_each_pair's_order": {"agree": 1, "disagree": 0}, "mean_difference": 0.165, "mean_absolute_difference_as_percent_of_the_mean_size": 9.4, "mean_absolute_difference_in_changes_between_members_as_percent_of_their_mean_size": 166.7}}}]}